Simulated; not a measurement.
{"material": "Fm-3m Co(100) on Cmc2₁ Bi₂SiO₅(100)", "family": "metals on semiconductors and insulators", "design": {"substrate": "Bi2SiO5", "film": "Co Fm-3m", "fit": 1}, "method": "One abrupt interface between two stoichiometric slabs in vacuum, at 0 K, with the film strained to the substrate. Indices are on the axes of each space group's standard setting. Each crystal was relaxed beforehand in r²SCAN+rVV10 in VASP. The learned potential PET-MAD ranked its faces and endings, and with D3 chose the arrangement, and but for magnetic metals and some other magnets set the film's thinning and inner displacements and each slab's far face, which DFT holds as they are. r²SCAN+rVV10 in our DFT code (PAW, 480 eV, dipole correction) relaxed up to 6 Å on each side of the interface, and the same atoms of each slab alone, for up to three pairs of endings. The values are those of the pair with the highest work of separation less the cost of its two cuts, which is the potential's less what the bare slabs gain in DFT. That pair's bare substrate is then looked up in a table, made once beforehand, of the slabs that this library's calculations relaxed for the same cut of that face. The lowest in the same cell and on the same k-mesh is taken, unless one on another mesh, or in a smaller cell that tiles this one, is clearly lower. Any with more paired anions is passed over. The table's slab is run as it stands, in this cell and on this k-mesh, and here it's 0.13 J/m² lower than the search's own. So the work of separation, the substrate's bare levels and the dipole are that slab's. The bare film is the search's own, and may not be its lowest. The field that carries the joined cell's band edges to the interface is still fitted with the search's own slab. Band edges are those of the unstrained bulk crystals in HSE06, plus any spin–orbit shift, lined up by the atoms' potentials in each slab's middle, and followed to the interface along any field there. The spin–orbit shifts of Bi₂SiO₅ are HSE06's own, on that build. They're how far the whole zone's edges move, against the mean potential, when the coupling is turned on.", "check_against_measurements": {"summary": "The barriers were compared with published measurements on 249 pairs, whatever face was measured and with a pair's two barriers related by its measured gap, and were 0.45 eV off for electrons and 0.53 for holes (root mean square), with the largest misses on wide gaps. Their differences between two substrates under one metal beat predicting none, though for electrons only narrowly without the gaps of over 5 eV, but those between two metals on one substrate didn't: they were 0.44 eV off against 0.38, though 70% of those measured at 0.2 eV or more had the right sign. The works were compared with those of 62 pairs, mostly from liquid drops on ceramics or glass and then raised by 28% (the median by which the solid metals' calculated surface energies exceed their liquids' measured surface tensions), and were 0.76 J/m² too high on average, most of all on nitrides, SiC and diamond, and their differences were worse than predicting none (1.04 against 0.54 J/m²). The dipole is unchecked. Where two metals' barriers were calculated to differ by 0.65 eV or more, the measured difference was typically a third of that, so a ranking of metals is the calculation's, and may not hold in real contacts. The 25 electron barriers that were calculated at 0.6 eV or less, with 1.5 eV or more for holes, were 0.5 eV too low on average. About a fifth of the library was added after this comparison: most of its magnets, ordered alloys and semimetals, every crystal of over 24 atoms, and those with Pr, Nd or a noble gas. Eleven electron barriers with those metals, seven of them Cr's, were then 0.77 eV off, or 0.43 without Cr on BN, which was 2.2 eV too low. Three more were stopped unfinished.", "properties": {"electron barrier": {"bar": "missed, with an error in a change of substrate of 0.63 eV, against a bar of 0.40 and 1.31 for predicting no change", "least_change_taken_as_resolved": "0.65 eV"}, "hole barrier": {"bar": "missed, with an error in a change of substrate of 0.80 eV, against a bar of 0.40 and 1.71 for predicting no change", "least_change_taken_as_resolved": "0.8 eV"}}, "failed": {"a barrier's change between two metals on one substrate": "an error of 0.44 eV, against a bar of 0.40 and 0.38 for predicting no change", "work of separation": "an error in a change of 1.04 J/m², against a bar of 0.45 and 0.54 for predicting no change"}}, "known_limit": "Against measurements of liquid metals on crystals with a gap, this method's works of separation did worse than predicting no change. They are those of ideal, clean faces, and can be many times the measured ones, above all on diamond, SiC and nitrides. Our DFT code often warns that a k-mesh, which is shifted off Γ, lacks the crystal's symmetry. For 107 bulk crystals with that warning, the HSE06 gaps were within 0.1 eV of VASP's. Its effect on the slabs is untested.", "warnings": ["Nothing tests how far the two crystals would react in time, or whether this interface could be grown. Other faces, endings or oxygen contents can give very different values."], "caution": "Some of these results are doubtful; see the notes after them.", "substrate": {"formula": "Bi2SiO5", "space_group": "Cmc2_1", "lattice_lengths_A": [15.134, 5.467, 5.31], "face": "(100)", "cells_in_the_ending": 1, "outer_planes_before_relaxing": "O₂, Bi₂ at 1.3 Å, O₂ at 2.4 Å (the cut goes through a plane of O₄, and leaves it partly filled, with O₂)", "on_the_relaxed_bare_face": "each element's outermost atom lies at a depth of 0.0 Å for O, 0.4 Å for Bi and 3.7 Å for Si", "hse06_gap_eV": 3.65, "r2scan_rvv10_gap_without_spin_orbit_coupling_eV": 3.26, "spin_orbit_coupling_included": true, "bare_ionisation_energy_eV": null, "bare_electron_affinity_eV": null}, "film": {"formula": "Co", "space_group": "Fm-3m", "lattice_lengths_A": [3.502, 3.502, 3.502], "face": "(100)", "cells_in_the_ending": 1, "outer_planes_before_relaxing": "Co, Co at 1.8 Å", "note": "The lattice lengths are the unstrained crystal's, and the bare levels the strained film's.", "bare_work_function_eV": 4.56}, "fit": "5 cells of Co(100) on 1 of Bi₂SiO₅(100), with [031] along [001], in 29.0 Å² and 83 atoms; the film is strained by −1.3% and −4.1% in the plane and +3.0% along its normal", "values": {"electron_barrier_eV": 1.22, "hole_barrier_eV": 2.42, "work_of_separation_J_per_m2": 1.79, "shortest_distance_across_A": 1.99, "interface_dipole_eV": null}, "standard_errors": {}, "definitions": {"electron_barrier_eV": "The substrate's conduction edge less the Fermi level.", "hole_barrier_eV": "The Fermi level less the substrate's valence edge.", "work_of_separation_J_per_m2": "The energy to part the interface into two relaxed slabs, with the film still strained.", "shortest_distance_across_A": "The shortest distance between an atom of the substrate and one of the film.", "interface_dipole_eV": "How far joining raises the film's levels against the substrate's, from where a common vacuum level puts them."}, "search": ["the learned potential PET-MAD, with D3's dispersion, relaxed 32 placings, and has a work of separation of 2.15 J/m² for this one, against its own bare slabs", "Bi₂SiO₅ ends, before relaxing and in one cell of its face, in O₂, Bi₂ at 1.3 Å, O₂ at 2.4 Å (the cut goes through a plane of O₄, and leaves it partly filled, with O₂)", "the potential has no spin, and was given Ni in place of Co", "in the search, ferromagnetic Co kept its bulk's structure throughout"], "other_endings": [], "bonding": "shortest distance across 1.99 Å (Co–O, the film's atom first); contacts within 1.17 times their covalent radii and 0.7 Å of both atoms' shortest: Co–O 20.7 per nm² at 1.99–2.13 Å, Co–Bi 6.9 per nm² at 2.56–2.64 Å", "structure": {"cell_A": [[5.31, 0.0, 0.0], [0.0, 5.467, 0.0], [0.0, 0.0, 48.0]], "symbols": "O O Bi Bi O O Si Si O O O O Bi Bi O O O O Bi Bi O O Si Si O O O O Bi Bi O O O O Bi Bi O O Si Si O O O O Bi Bi O O Co Co Co Co Co Co Co Co Co Co Co Co Co Co Co Co Co Co Co Co Co Co Co Co Co Co Co Co Co Co Co Co Co Co Co", "substrate_atoms": 48, "positions_from_the_learned_potential_A": [[1.68, 4.93, 6.57], [4.33, 0.54, 6.57], [5.23, 4.47, 7.56], [2.58, 1.0, 7.56], [3.15, 4.85, 9.0], [0.5, 0.62, 9.0], [0.27, 1.76, 10.12], [2.92, 3.71, 10.12], [4.14, 2.57, 9.9], [1.48, 2.9, 9.9], [0.34, 1.19, 11.62], [2.99, 4.29, 11.62], [2.68, 1.21, 12.63], [0.02, 4.26, 12.63], [4.11, 0.05, 13.92], [1.45, 5.41, 13.92], [1.45, 2.68, 13.93], [4.11, 2.79, 13.93], [0.02, 1.52, 15.21], [2.68, 3.94, 15.21], [3.05, 1.78, 16.32], [0.39, 3.68, 16.32], [0.28, 4.49, 17.71], [2.94, 0.98, 17.71], [4.18, 5.34, 17.71], [1.52, 0.13, 17.71], [0.39, 3.68, 19.1], [3.05, 1.78, 19.1], [2.68, 3.94, 20.2], [0.02, 1.52, 20.2], [4.11, 2.79, 21.48], [1.45, 2.68, 21.48], [1.45, 5.41, 21.5], [4.11, 0.05, 21.5], [0.02, 4.26, 22.78], [2.68, 1.21, 22.78], [2.99, 4.47, 23.81], [0.49, 0.93, 24.02], [0.28, 1.83, 25.33], [2.94, 3.74, 25.23], [4.15, 2.61, 25.2], [1.47, 2.99, 25.39], [0.29, 1.12, 26.79], [3.19, 4.66, 26.53], [2.82, 2.17, 28.44], [5.08, 4.71, 27.63], [3.8, 0.24, 29.02], [1.08, 0.04, 29.68], [3.77, 2.85, 41.43], [3.24, 1.21, 39.62], [3.77, 2.85, 37.82], [3.24, 1.21, 36.02], [3.77, 2.85, 34.21], [3.24, 1.21, 32.41], [3.77, 2.85, 30.61], [4.83, 0.66, 41.43], [4.3, 4.49, 39.62], [4.83, 0.66, 37.82], [4.3, 4.49, 36.02], [4.83, 0.66, 34.21], [4.3, 4.49, 32.41], [4.83, 0.66, 30.61], [1.65, 1.76, 41.43], [1.12, 0.12, 39.62], [1.65, 1.76, 37.82], [1.12, 0.12, 36.02], [1.65, 1.76, 34.21], [1.12, 0.12, 32.41], [1.65, 1.76, 30.61], [2.71, 5.04, 41.43], [2.18, 3.4, 39.62], [2.71, 5.04, 37.82], [2.18, 3.4, 36.02], [2.71, 5.04, 34.21], [2.18, 3.4, 32.41], [2.71, 5.04, 30.61], [0.59, 3.94, 41.43], [0.06, 2.3, 39.62], [0.59, 3.94, 37.82], [0.06, 2.3, 36.02], [0.59, 3.94, 34.21], [0.06, 2.3, 32.41], [0.59, 3.94, 30.61]], "relaxed_positions_A": [[1.68, 4.93, 6.57], [4.33, 0.54, 6.57], [5.23, 4.47, 7.56], [2.58, 1.0, 7.56], [3.15, 4.85, 9.0], [0.5, 0.62, 9.0], [0.27, 1.76, 10.12], [2.92, 3.71, 10.12], [4.14, 2.57, 9.9], [1.48, 2.9, 9.9], [0.34, 1.19, 11.62], [2.99, 4.29, 11.62], [2.68, 1.21, 12.63], [0.02, 4.26, 12.63], [4.11, 0.05, 13.92], [1.45, 5.41, 13.92], [1.45, 2.68, 13.93], [4.11, 2.79, 13.93], [0.02, 1.52, 15.21], [2.68, 3.94, 15.21], [3.05, 1.78, 16.32], [0.39, 3.68, 16.32], [0.28, 4.49, 17.71], [2.94, 0.98, 17.71], [4.18, 5.34, 17.71], [1.52, 0.13, 17.71], [0.39, 3.68, 19.1], [3.05, 1.78, 19.1], [2.68, 3.94, 20.2], [0.02, 1.52, 20.2], [4.11, 2.79, 21.48], [1.45, 2.68, 21.48], [1.45, 5.41, 21.5], [4.11, 0.05, 21.5], [0.02, 4.26, 22.78], [2.68, 1.21, 22.78], [2.98, 4.47, 23.78], [0.47, 0.91, 24.01], [0.28, 1.82, 25.32], [2.94, 3.74, 25.21], [4.16, 2.63, 25.17], [1.48, 2.96, 25.36], [0.26, 1.13, 26.78], [3.17, 4.67, 26.51], [2.88, 2.13, 28.51], [5.1, 4.71, 27.58], [3.77, 0.14, 29.0], [1.02, -0.17, 29.66], [3.74, 2.66, 41.57], [3.21, 1.02, 39.76], [3.74, 2.66, 37.96], [3.21, 1.02, 36.16], [3.74, 2.66, 34.35], [3.18, 1.01, 32.53], [3.76, 2.68, 30.86], [4.8, 0.48, 41.57], [4.27, 4.3, 39.76], [4.8, 0.48, 37.96], [4.27, 4.3, 36.16], [4.79, 0.48, 34.35], [4.28, 4.33, 32.53], [4.76, 0.51, 30.72], [1.61, 1.57, 41.57], [1.08, -0.07, 39.76], [1.61, 1.57, 37.96], [1.08, -0.07, 36.16], [1.62, 1.57, 34.36], [1.1, -0.08, 32.59], [1.57, 1.58, 30.74], [2.68, 4.85, 41.57], [2.14, 3.21, 39.76], [2.68, 4.85, 37.96], [2.14, 3.21, 36.16], [2.68, 4.85, 34.36], [2.14, 3.22, 32.54], [2.72, 4.84, 30.62], [0.55, 3.76, 41.57], [0.02, 2.12, 39.76], [0.55, 3.76, 37.96], [0.02, 2.12, 36.16], [0.55, 3.76, 34.35], [0.02, 2.09, 32.57], [0.57, 3.71, 30.77]], "largest_force_eV_per_A": 0.083}, "notes_on_the_results": {"warnings": ["Bi₂SiO₅'s bare levels, and so the dipole, are those of its partly filled plane, and may be far from a real surface's. So may the line-up, where the crystals hardly bond.", "The joined cell has rearranged, moving an atom of Bi in Bi₂SiO₅ by 1.2 Å, and another search could end elsewhere.", "The crystals have begun to react or mix, and the values include that. These atoms have lost at least half of their shortest bonds to their own crystal, and are bonded to the other: 1 Bi of Bi₂SiO₅ (from O to Co) and 1 O of Bi₂SiO₅ (from Bi to Co).", "Alone, the slab of Bi₂SiO₅ has rearranged, moving an atom of Bi by 2.3 Å. Its bare levels are that slab's, and the work is measured against it.", "The method joins the film to the table's slab again only where under 0.5 J/m² of work is left, so this joined cell is the search's own, and may not be the lowest. A lower one would have a higher work, and could have another line-up and dipole.", "The comparison with measurements had each search's own bare slabs and joined cell, so it doesn't test a work that is found this way.", "The comparison with measurements had no search of the whole zone, and took every spin–orbit shift from r²SCAN, so it doesn't test how the edges of Bi₂SiO₅ are found here."], "why_null": "Values of bare_ionisation_energy_eV, bare_electron_affinity_eV and interface_dipole_eV that aren't known to be sound are left out."}, "run_times": ["structure search with the learned potential PET-MAD and D3 (83 atoms): 195 s on 16 vCPUs (AMD EPYC).", "r²SCAN+rVV10 potentials and edges of a bulk crystal in our DFT code (16 atoms): 6 s on 16 vCPUs (AMD EPYC).", "HSE06 band edges of a bulk crystal in our DFT code (16 atoms): 21 s on 16 vCPUs (AMD EPYC).", "r²SCAN+rVV10 relaxation of a slab in our DFT code, 3 runs (35 to 83 atoms): 53 to 1,790 s each on 16 vCPUs (AMD EPYC).", "r²SCAN+rVV10 single point of a slab in our DFT code, 3 runs (35 to 83 atoms): 20 to 377 s each on 16 vCPUs (AMD EPYC).", "r²SCAN+rVV10 single point of the table's slab in our DFT code (48 atoms): 32 s on 16 vCPUs (AMD EPYC).", "HSE06 band edges of Bi₂SiO₅, at listed points and over the zone, in our DFT code (16 atoms): 19 s on 16 vCPUs (AMD EPYC).", "HSE06 band edges of Bi₂SiO₅ over the zone, without and with spin–orbit coupling, each started from r²SCAN, in our DFT code (16 atoms): 125 s on 16 vCPUs (Intel Xeon)."]}